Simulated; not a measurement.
{"subject": "Diffusion of F along the coincidence interface of Rh(111) with TiN(001)", "series": ["Solutes and the host's own atoms diffusing along the coincidence interface of Rh(111) with TiN(001), in which the moving element changes", "Diffusion of F along interfaces of Rh (fcc), in which the liner or cap changes"], "method": "Plane-wave PAW r²SCAN, at a cutoff of 570 eV, with no spin–orbit coupling, zero-point energy, tunnelling or entropy. The periodic cell has 184 sites and one defect, 9.7 Å from its images. Its size is fixed, as are the atoms at its second interface, 13.3 Å away through the Rh and 8.7 Å on the other side. The perfect crystal's cell has 108 sites, and meshes that are about as dense. A learned potential proposed the defect's forms and the hops between them, some of several atoms at once, from 4.5 Å into the Rh, where heights are negative, to 1.0 Å beyond the interface. The guest wasn't tried on the sites of the TiN or inside that, where it may lie lower. An optimiser of ours then relaxed on r²SCAN's forces the forms that might be lowest, and the forms and saddles of the lowest routes, aiming at 0.03 eV/Å, on 4 k-points and with a Gaussian smearing of 0.25 eV. Those runs had no spin. For some lesser hop it found only a path that stays under the route's top, and no saddle. Hops in which atoms pass from site to site in a ring round the cell were left out. Each relaxed hop was traced from end to end, in steps that move no atom by more than about 1 Å, so a short one may have no points but its ends and its top. No frequencies were calculated. Each energy is a single point on 25 k-points, with a search for lower electronic states, extrapolated from a smearing of 0.15 eV. There the program solves a few k-points and interpolates to the rest, and the search's trials take a coarser mesh. The other methods are such single points on r²SCAN's deciding structures, on 25 k-points, scaled to their own volume of Rh: PBEsol (510 eV, lengths × 0.9943) and RPBE (510 eV, lengths × 1.0142). Lengths, charges and moments are r²SCAN's. A route is a chain of hops that carries F on without end, at least partly along the named direction, and its migration barrier is its highest point over that defect's lowest form. A guest and its vacancy or extra atom travel together, within about half the cell's width, so routes on which they part are left out. Each activation energy counts from the lowest state in its own cell, so where the interface binds the mover it can have a higher one than the crystal and still carry more. An activation energy adds the cost of forming that defect from the lowest state of F in the same cell, with the host's atoms taken from or given to the perfect crystal.", "known_errors": "In random cases without a gap, a second search, twice as hard and on another potential, changed the easiest direction's value by 0.03 eV on average (2% of the mean value), and by over 0.1 eV in 4 of 32, and the other direction's by 0.02 eV on average (1% of the mean value), and by over 0.1 eV in 3 of 32. In tests, mostly of metals' grain boundaries, a new search in a cell of about twice the area changed the easiest direction's value by 0.15 eV on average (8% of the mean value), and by over 0.1 eV in 7 of 12, and the other direction's by 0.13 eV on average (6% of the mean value), and by over 0.1 eV in 3 of 11. One ordered boundary or interface at 0 K isn't a real one, which is more disordered and has many routes.", "lab_check": "This sort missed its lab check, of activation energies along wires' interfaces. Differences between liners or caps were off by 0.39 eV, or 128% of their measured size. Real liners and caps are often amorphous, and ours are crystals.", "clean_interface": {"method": "r²SCAN", "surface_cells_of_wire_and_partner": [16, 11], "angle_between_their_shortest_lattice_vectors_deg": 4.3, "wire_strain_percent": 0, "partner_principal_strains_percent": [2.4, -0.8], "wire_thickness_A": 13.3, "partner_thickness_A": 8.7, "wire_atoms_in_a_full_layer": 16, "wire_atoms_added_at_the_interface": 0, "wires_outer_layers": [{"atoms": 16, "spacing_from_the_partners_first_layer_A": 2.33}], "pairs_across_the_interface": {"Rh-N": {"shortest_A": 2.12, "within_2.56_A": {"pairs_per_nm2": 5.0, "mean_A": 2.19}}, "Rh-Ti": {"shortest_A": 2.45, "within_3.62_A": {"pairs_per_nm2": 45.0, "mean_A": 2.95}}}, "work_of_separation_J_m2": 2.17, "work_of_parting_one_layer_within_the_wire_J_m2": 3.82, "found_by": "learned potentials' searches over translations and the number of the wire's atoms, with the lowest forms relaxed in r²SCAN. The orientation and termination were chosen, and the interface was kept sharp."}, "in_the_perfect_crystal": [{"defect": "F on a site", "searched": {"PET-MAD": {"starts": 5, "forms": 1}, "r²SCAN": {"forms": 1}}, "forms": [{"form": "A", "F": {"neighbours_A": {"Rh": [2.3, 2.32, 2.32]}, "next_atom_beyond_those_A": 2.74, "Voronoi_volume_A3": 13.7, "from_the_nearest_Rh_site_A": 0.54, "Bader_charge_e": -0.68}, "over_the_lowest_form_eV": {"r²SCAN": 0.0}}], "lowest_form_over_the_lowest_state_of_F_here_eV": {"r²SCAN": 0.0, "PBEsol": 0.0, "RPBE": 0.0}}, {"defect": "F in place of Rh, with one Rh vacancy", "searched": {"PET-MAD": {"starts": 24, "forms": 8, "paths": 136}, "r²SCAN": {"forms": 1, "paths": 1}}, "forms": [{"form": "A", "F": {"neighbours_A": {"Rh": [2.29, 2.3, 2.31, 2.32]}, "next_atom_beyond_those_A": 3.01, "Voronoi_volume_A3": 16.3, "from_the_nearest_Rh_site_A": 1.34, "Bader_charge_e": -0.68}, "emptiest_Rh_site_before_it_was_emptied": {"neighbours_A": {"Rh": [2.69, 2.69, 2.69, 2.69, 2.69, 2.69, 2.69, 2.69, 2.69, 2.69, 2.69, 2.69]}, "next_atom_beyond_those_A": 3.8, "Voronoi_volume_A3": 13.7}, "nearest_atom_to_that_site_now_A": 1.34, "F_to_that_A": 1.34, "over_the_lowest_form_eV": {"r²SCAN": 0.0}}], "lowest_form_over_the_lowest_state_of_F_here_eV": {"r²SCAN": 0.72, "PBEsol": 0.96, "RPBE": 0.68}, "main_hops": [{"hop": 1, "between_forms": ["A", "A"], "atoms_that_move_A": [["Rh", 2.65], ["F", 1.34]], "F_at_the_top": {"neighbours_A": {"Rh": [2.11, 2.43, 2.5, 2.51, 2.57, 2.66, 2.73, 2.77, 2.79]}, "next_atom_beyond_those_A": 2.96, "Voronoi_volume_A3": 12.9, "Bader_charge_e": -0.69}, "top_over_its_two_ends_eV": {"r²SCAN": [1.91, 1.91]}, "top_over_the_lowest_form_eV": {"r²SCAN": 1.91}}], "lowest_route_in_any_direction": {"hops_in_a_repeat": 2, "repeat_A": 2.69, "highest_hop": 1, "migration_barrier_eV": {"r²SCAN": 1.91, "PBEsol": 2.0, "RPBE": 1.81}}}, {"defect": "F as an interstitial", "searched": {"PET-MAD": {"starts": 23, "forms": 2, "paths": 8}, "r²SCAN": {"forms": 2, "paths": 1}}, "forms": [{"form": "A", "F": {"neighbours_A": {"Rh": [1.99, 1.99, 1.99, 1.99]}, "next_atom_beyond_those_A": 3.15, "Voronoi_volume_A3": 11.0, "Bader_charge_e": -0.65}, "over_the_lowest_form_eV": {"r²SCAN": 0.0}}, {"form": "B", "F": {"neighbours_A": {"Rh": [2.13, 2.14, 2.14, 2.16, 2.16, 2.17]}, "next_atom_beyond_those_A": 3.24, "Voronoi_volume_A3": 9.9, "Bader_charge_e": -0.7}, "over_the_lowest_form_eV": {"r²SCAN": 1.04}}], "lowest_form_over_the_lowest_state_of_F_here_eV": {"r²SCAN": 1.42, "PBEsol": 1.62, "RPBE": 1.52}, "main_hops": [{"hop": 1, "between_forms": ["A", "B"], "atoms_that_move_A": [["F", 1.67]], "F_at_the_top": {"neighbours_A": {"Rh": [2.13, 2.14, 2.14, 2.16, 2.16, 2.17]}, "next_atom_beyond_those_A": 3.24, "Voronoi_volume_A3": 9.9, "Bader_charge_e": -0.7}, "top": "Its higher end, as no barrier was found between the two.", "top_over_its_two_ends_eV": {"r²SCAN": [1.04, 0.0]}, "top_over_the_lowest_form_eV": {"r²SCAN": 1.04}}], "lowest_route_in_any_direction": {"hops_in_a_repeat": 2, "repeat_A": 2.69, "highest_hop": 1, "migration_barrier_eV": {"r²SCAN": 1.04, "PBEsol": 0.84, "RPBE": 0.8}}}], "at_the_interface": [{"defect": "F on a site", "searched": {"PET-MAD": {"starts": 48, "forms": 32}, "r²SCAN": {"forms": 3}}, "forms": [{"form": "A", "F": {"height_A": -0.71, "neighbours_A": {"Ti": [1.93]}, "next_atom_beyond_those_A": 2.48, "Voronoi_volume_A3": 14.2, "from_the_nearest_Rh_site_A": 0.71, "Bader_charge_e": -0.76}, "over_the_lowest_form_eV": {"r²SCAN": 0.0}}, {"form": "B", "F": {"height_A": -0.71, "neighbours_A": {"Ti": [1.92]}, "next_atom_beyond_those_A": 2.66, "Voronoi_volume_A3": 14.2, "from_the_nearest_Rh_site_A": 0.63, "Bader_charge_e": -0.76}, "over_the_lowest_form_eV": {"r²SCAN": 0.05}}], "lowest_form_over_the_lowest_state_of_F_here_eV": {"r²SCAN": 0.0, "PBEsol": 0.0, "RPBE": 0.0}}, {"defect": "F in place of Rh, with one Rh vacancy", "searched": {"PET-MAD": {"starts": 320, "forms": 202, "paths": 309}, "r²SCAN": {"forms": 30, "paths": 15, "further_tops_looked_at": 24}}, "forms": [{"form": "A", "F": {"height_A": -0.78, "neighbours_A": {"Ti": [1.96]}, "next_atom_beyond_those_A": 2.43, "Voronoi_volume_A3": 15.9, "from_the_nearest_Rh_site_A": 0.8, "Bader_charge_e": -0.76}, "emptiest_Rh_site_before_it_was_emptied": {"height_A": -1.22, "neighbours_A": {"Ti": [2.53, 3.1], "Rh": [2.61, 2.64, 2.66, 2.66, 2.66, 2.68, 2.73, 2.74, 2.82], "N": [2.82, 3.18]}, "next_atom_beyond_those_A": 3.54, "Voronoi_volume_A3": 14.0}, "nearest_atom_to_that_site_now_A": 2.16, "F_to_that_A": 2.16, "over_the_lowest_form_eV": {"r²SCAN": 0.0}}, {"form": "B", "F": {"height_A": -0.74, "neighbours_A": {"Ti": [1.94], "Rh": [2.31, 2.48]}, "next_atom_beyond_those_A": 2.68, "Voronoi_volume_A3": 16.5, "from_the_nearest_Rh_site_A": 1.18, "Bader_charge_e": -0.75}, "emptiest_Rh_site_before_it_was_emptied": {"height_A": -1.31, "neighbours_A": {"Ti": [2.56, 2.96], "Rh": [2.61, 2.63, 2.64, 2.67, 2.67, 2.67, 2.68, 2.68, 2.7], "N": [3.01, 3.05]}, "next_atom_beyond_those_A": 3.73, "Voronoi_volume_A3": 13.7}, "nearest_atom_to_that_site_now_A": 1.74, "F_to_that_A": 1.74, "over_the_lowest_form_eV": {"r²SCAN": 0.01}}, {"form": "C", "F": {"height_A": -0.77, "neighbours_A": {"Ti": [1.95]}, "next_atom_beyond_those_A": 2.37, "Voronoi_volume_A3": 16.1, "from_the_nearest_Rh_site_A": 0.91, "Bader_charge_e": -0.76}, "emptiest_Rh_site_before_it_was_emptied": {"height_A": -1.32, "neighbours_A": {"Ti": [2.48, 3.29], "Rh": [2.62, 2.63, 2.66, 2.66, 2.67, 2.68, 2.68, 2.68, 2.69], "N": [2.99, 3.14]}, "next_atom_beyond_those_A": 3.67, "Voronoi_volume_A3": 13.8}, "nearest_atom_to_that_site_now_A": 2.02, "F_to_that_A": 2.02, "over_the_lowest_form_eV": {"r²SCAN": 0.03}}, {"form": "D", "F": {"height_A": -0.71, "neighbours_A": {"Ti": [1.93], "Rh": [2.26]}, "next_atom_beyond_those_A": 2.51, "Voronoi_volume_A3": 16.6, "from_the_nearest_Rh_site_A": 1.23, "Bader_charge_e": -0.74}, "emptiest_Rh_site_before_it_was_emptied": {"height_A": -1.27, "neighbours_A": {"Ti": [2.6, 2.96], "Rh": [2.62, 2.63, 2.65, 2.67, 2.68, 2.68, 2.69, 2.71, 2.72], "N": [2.83, 3.16]}, "next_atom_beyond_those_A": 3.7, "Voronoi_volume_A3": 13.8}, "nearest_atom_to_that_site_now_A": 1.7, "F_to_that_A": 1.7, "over_the_lowest_form_eV": {"r²SCAN": 0.05}}, {"form": "E", "F": {"height_A": -0.68, "neighbours_A": {"Ti": [1.98], "Rh": [2.05]}, "next_atom_beyond_those_A": 2.44, "Voronoi_volume_A3": 16.3, "from_the_nearest_Rh_site_A": 1.5, "Bader_charge_e": -0.71}, "emptiest_Rh_site_before_it_was_emptied": {"height_A": -1.21, "neighbours_A": {"Ti": [2.59, 2.95], "Rh": [2.62, 2.64, 2.65, 2.66, 2.68, 2.68, 2.69, 2.73, 2.82], "N": [2.81, 3.1]}, "next_atom_beyond_those_A": 3.71, "Voronoi_volume_A3": 13.9}, "nearest_atom_to_that_site_now_A": 1.55, "F_to_that_A": 1.55, "over_the_lowest_form_eV": {"r²SCAN": 0.55}}, {"form": "F", "F": {"height_A": -0.79, "neighbours_A": {"Ti": [1.95]}, "next_atom_beyond_those_A": 2.4, "Voronoi_volume_A3": 15.5, "from_the_nearest_Rh_site_A": 0.7, "Bader_charge_e": -0.74}, "emptiest_Rh_site_before_it_was_emptied": {"height_A": -1.25, "neighbours_A": {"Ti": [2.51, 3.01], "Rh": [2.61, 2.63, 2.63, 2.67, 2.67, 2.68, 2.68, 2.75, 2.77], "N": [3.02, 3.05]}, "next_atom_beyond_those_A": 3.76, "Voronoi_volume_A3": 13.9}, "nearest_atom_to_that_site_now_A": 2.4, "F_to_that_A": 2.43, "over_the_lowest_form_eV": {"r²SCAN": 0.85}}], "lowest_form_over_the_lowest_state_of_F_here_eV": {"r²SCAN": 0.57, "PBEsol": 0.41, "RPBE": 0.45}, "main_hops": [{"hop": 1, "between_forms": ["E", "F"], "atoms_that_move_A": [["Rh", 2.42], ["F", 1.89]], "F_at_the_top": {"height_A": -0.74, "neighbours_A": {"Ti": [2.0], "Rh": [2.31, 2.49, 2.66], "N": [2.51, 2.57]}, "next_atom_beyond_those_A": 2.75, "Voronoi_volume_A3": 13.2, "Bader_charge_e": -0.76}, "top_over_its_two_ends_eV": {"r²SCAN": [1.05, 0.75]}, "top_over_the_lowest_form_eV": {"r²SCAN": 1.6}}, {"hop": 2, "between_forms": ["E", "D"], "atoms_that_move_A": [["Rh", 2.91]], "Rh_at_the_top": {"height_A": -1.29, "neighbours_A": {"Ti": [2.35], "F": [2.46], "Rh": [2.57, 2.59, 2.67, 2.71, 2.92]}, "next_atom_beyond_those_A": 3.24, "Voronoi_volume_A3": 16.8, "Bader_charge_e": -0.14}, "top_over_its_two_ends_eV": {"r²SCAN": [1.15, 1.64]}, "top_over_the_lowest_form_eV": {"r²SCAN": 1.69}}], "lowest_route_along_[-101]": {"hops_in_a_repeat": 14, "repeat_A": {"[-101]": 2.69, "[1-21]": 9.31}, "highest_hop": 2, "migration_barrier_eV": {"r²SCAN": 1.69, "PBEsol": 2.08, "RPBE": 1.66}}, "lowest_route_along_[1-21]": {"hops_in_a_repeat": 14, "repeat_A": {"[-101]": 2.69, "[1-21]": 9.31}, "highest_hop": 2, "migration_barrier_eV": {"r²SCAN": 1.69, "PBEsol": 2.08, "RPBE": 1.66}}}, {"defect": "F as an interstitial", "searched": {"PET-MAD": {"starts": 224, "forms": 73, "paths": 178}, "r²SCAN": {"forms": 10, "paths": 9, "further_tops_looked_at": 1}}, "forms": [{"form": "A", "F": {"height_A": -0.32, "neighbours_A": {"Ti": [1.89], "Rh": [2.06, 2.09, 2.13]}, "next_atom_beyond_those_A": 2.39, "Voronoi_volume_A3": 10.4, "Bader_charge_e": -0.72}, "over_the_lowest_form_eV": {"r²SCAN": 0.0}}, {"form": "B", "F": {"height_A": 0.11, "neighbours_A": {"Ti": [1.96, 2.02], "Rh": [2.13, 2.13], "N": [2.24, 2.27]}, "next_atom_beyond_those_A": 2.8, "Voronoi_volume_A3": 9.7, "Bader_charge_e": -0.75}, "over_the_lowest_form_eV": {"r²SCAN": 0.12}}, {"form": "C", "F": {"height_A": -0.3, "neighbours_A": {"Ti": [1.9], "Rh": [2.06, 2.1, 2.12]}, "next_atom_beyond_those_A": 2.36, "Voronoi_volume_A3": 10.4, "Bader_charge_e": -0.73}, "over_the_lowest_form_eV": {"r²SCAN": 0.13}}, {"form": "D", "F": {"height_A": 0.11, "neighbours_A": {"Ti": [1.97, 2.0], "Rh": [2.06, 2.24], "N": [2.22, 2.27]}, "next_atom_beyond_those_A": 2.64, "Voronoi_volume_A3": 9.7, "Bader_charge_e": -0.75}, "over_the_lowest_form_eV": {"r²SCAN": 0.23}}, {"form": "E", "F": {"height_A": 0.16, "neighbours_A": {"Ti": [1.92, 1.99], "Rh": [1.98], "N": [2.22, 2.22]}, "next_atom_beyond_those_A": 2.54, "Voronoi_volume_A3": 9.8, "Bader_charge_e": -0.74}, "over_the_lowest_form_eV": {"r²SCAN": 0.45}}, {"form": "F", "F": {"height_A": 0.27, "neighbours_A": {"Rh": [1.94], "Ti": [1.94, 2.0], "N": [2.16, 2.19]}, "next_atom_beyond_those_A": 2.9, "Voronoi_volume_A3": 10.3, "Bader_charge_e": -0.73}, "over_the_lowest_form_eV": {"r²SCAN": 0.64}}, {"form": "G", "F": {"height_A": 0.23, "neighbours_A": {"Ti": [1.89, 2.12], "Rh": [1.98], "N": [2.11, 2.28]}, "next_atom_beyond_those_A": 2.57, "Voronoi_volume_A3": 10.0, "Bader_charge_e": -0.74}, "over_the_lowest_form_eV": {"r²SCAN": 0.8}}], "lowest_form_over_the_lowest_state_of_F_here_eV": {"r²SCAN": 1.31, "PBEsol": 1.44, "RPBE": 1.32}, "main_hops": [{"hop": 1, "between_forms": ["G", "D"], "atoms_that_move_A": [["F", 1.67]], "F_at_the_top": {"height_A": 0.21, "neighbours_A": {"Ti": [1.85], "Rh": [1.94], "N": [2.07]}, "next_atom_beyond_those_A": 2.38, "Voronoi_volume_A3": 10.4, "Bader_charge_e": -0.73}, "top_over_its_two_ends_eV": {"r²SCAN": [0.03, 0.6]}, "top_over_the_lowest_form_eV": {"r²SCAN": 0.83}}, {"hop": 2, "between_forms": ["B", "F"], "atoms_that_move_A": [["F", 2.13]], "F_at_the_top": {"height_A": 0.06, "neighbours_A": {"Ti": [1.88], "Rh": [1.97]}, "next_atom_beyond_those_A": 2.19, "Voronoi_volume_A3": 10.1, "Bader_charge_e": -0.74}, "top_over_its_two_ends_eV": {"r²SCAN": [0.8, 0.28]}, "top_over_the_lowest_form_eV": {"r²SCAN": 0.92}}, {"hop": 3, "between_forms": ["F", "C"], "atoms_that_move_A": [["F", 1.79]], "F_at_the_top": {"height_A": 0.17, "neighbours_A": {"Ti": [1.85], "Rh": [1.94], "N": [2.12]}, "next_atom_beyond_those_A": 2.46, "Voronoi_volume_A3": 10.6, "Bader_charge_e": -0.73}, "top_over_its_two_ends_eV": {"r²SCAN": [0.31, 0.82]}, "top_over_the_lowest_form_eV": {"r²SCAN": 0.95}}, {"hop": 4, "between_forms": ["E", "G"], "atoms_that_move_A": [["F", 2.21]], "F_at_the_top": {"height_A": -0.12, "neighbours_A": {"Ti": [1.93], "Rh": [1.95, 2.31, 2.38], "N": [2.09]}, "next_atom_beyond_those_A": 2.66, "Voronoi_volume_A3": 10.2, "Bader_charge_e": -0.72}, "top_over_its_two_ends_eV": {"r²SCAN": [0.61, 0.25]}, "top_over_the_lowest_form_eV": {"r²SCAN": 1.05}}], "lowest_route_along_[-101]": {"hops_in_a_repeat": 8, "repeat_A": {"[-101]": 2.69, "[1-21]": 9.31}, "highest_hop": 4, "migration_barrier_eV": {"r²SCAN": 1.05, "PBEsol": 0.95, "RPBE": 0.83}}, "lowest_route_along_[1-21]": {"hops_in_a_repeat": 8, "repeat_A": {"[-101]": 2.69, "[1-21]": 9.31}, "highest_hop": 4, "migration_barrier_eV": {"r²SCAN": 1.05, "PBEsol": 0.95, "RPBE": 0.83}}}], "result": {"in the perfect crystal": {"carried_in_r²SCAN_by": "F as an interstitial", "activation_energy_eV": {"r²SCAN": 2.46, "PBEsol": 2.47, "RPBE": 2.32}}, "along [-101]": {"carried_in_r²SCAN_by": "F in place of Rh, with one Rh vacancy", "activation_energy_eV": {"r²SCAN": 2.26, "PBEsol": 2.39, "RPBE": 2.11}}, "along [1-21]": {"carried_in_r²SCAN_by": "F in place of Rh, with one Rh vacancy", "activation_energy_eV": {"r²SCAN": 2.26, "PBEsol": 2.39, "RPBE": 2.11}}, "segregation_energy_eV_negative_if_bound": {"r²SCAN": -2.52, "PBEsol": -2.59, "RPBE": -2.43}, "easiest_top_over_the_lowest_state_in_the_perfect_crystal_eV": {"r²SCAN": -0.26, "PBEsol": -0.21, "RPBE": -0.32}, "easiest_direction_less_the_perfect_crystal_eV": {"r²SCAN": -0.2, "PBEsol": -0.08, "RPBE": -0.22}, "agreement": "The methods agree on the sign. In r²SCAN, PBEsol and RPBE the activation energy is lower along the interface. They span 0.14 eV, or 64% of the largest.", "with_the_segregation_energy_counted": {"about": "That difference plus the segregation energy is the change in the activation energy of the flux of F, while it's dilute and in equilibrium with the perfect crystal. A strongly bound one soon fills its sites, and then gains less.", "easiest_direction_less_the_perfect_crystal_eV": {"r²SCAN": -2.72, "PBEsol": -2.67, "RPBE": -2.64}, "agreement": "The methods agree on the sign. In r²SCAN, PBEsol and RPBE that flux has a lower activation energy along the interface. They span 0.08 eV, or 3% of the largest."}, "log10_rates": {"about": "The common logarithm of (kT/h) exp(−E/kT), per second, with that activation energy as E. The prefactor is assumed, and entropies and correlation are left out, so it may be off by a few powers of ten.", "at_100_C": {"easiest direction": {"r²SCAN": -17.6, "PBEsol": -19.4, "RPBE": -15.6, "spread": 3.8}, "perfect crystal": {"r²SCAN": -20.3, "PBEsol": -20.5, "RPBE": -18.4, "spread": 2.1}}, "at_400_C": {"easiest direction": {"r²SCAN": -3.8, "PBEsol": -4.7, "RPBE": -2.7, "spread": 2.0}, "perfect crystal": {"r²SCAN": -5.3, "PBEsol": -5.3, "RPBE": -4.2, "spread": 1.1}}}}, "structures": {"of": "F in place of Rh, with one Rh vacancy, at the interface, relaxed in r²SCAN", "cell_A": [[-2.6874, 9.3093, 0.0], [-10.7495, 0.0, 0.0], [0.4083, 1.3822, 21.9983]], "interface_at_z_A": 11.0, "symbols": "Ti N Ti N Ti N Ti N Ti N Ti N Ti N Ti N Ti N Ti N Ti N Rh Rh Rh Rh Rh Rh Rh Rh Rh Rh Rh Rh Rh Rh Rh Rh Ti N Ti N Ti N Ti N Ti N Ti N Ti N Ti N Ti N Ti N Ti N Ti N Ti N Ti N Ti N Ti N Ti N Ti N Ti N Ti N Ti N Ti N Ti N Ti N Ti N Ti N Ti N Ti N Ti N Ti N Ti N Ti N Ti N Rh Rh Rh Rh Rh Rh Rh Rh Rh Rh Rh Rh Rh Rh Rh Rh Rh Rh Rh Rh Rh Rh Rh Rh Rh Rh Rh Rh Rh Rh Rh Rh Rh Rh Rh Rh Rh Rh Rh Rh Rh Rh Rh Rh Rh Rh Rh Rh Rh Rh Rh Rh Rh Rh Rh Rh Rh Rh Rh Rh Rh Rh Rh Rh Rh Rh Rh Rh Rh Rh Rh Rh Rh Rh Rh Rh Rh Rh F", "lowest_form_A": [[7.89, -3.77, 18.52], [9.98, -4.24, 18.52], [10.33, -2.04, 18.58], [1.68, -2.5, 18.47], [9.61, -6.38, 18.53], [11.68, -6.76, 18.55], [12.03, -4.56, 18.64], [3.41, -5.01, 18.53], [3.79, -2.94, 18.59], [5.83, -3.29, 18.49], [8.59, 0.44, 18.55], [10.68, 0.02, 18.56], [3.0, -7.14, 18.62], [5.12, -7.55, 18.54], [5.5, -5.48, 18.55], [7.53, -5.84, 18.49], [2.09, -0.39, 18.62], [4.13, -0.77, 18.51], [7.22, -7.97, 18.54], [6.56, 0.89, 18.38], [6.18, -1.16, 18.54], [8.28, -1.7, 18.51], [5.76, -7.29, 20.66], [4.38, -4.93, 20.77], [3.11, -2.59, 20.96], [1.81, -0.27, 21.0], [8.55, -7.26, 20.82], [7.18, -5.03, 20.66], [5.83, -2.7, 20.61], [4.49, -0.32, 20.63], [11.23, -7.2, 20.64], [9.87, -4.83, 20.61], [8.54, -2.48, 20.64], [7.21, -0.22, 20.82], [3.15, -7.24, 21.02], [12.56, -4.92, 21.0], [11.26, -2.58, 20.88], [9.95, -0.22, 20.7], [1.71, -2.46, 12.12], [3.8, -2.92, 12.2], [4.12, -0.73, 12.13], [6.22, -1.21, 12.1], [3.42, -5.02, 12.13], [5.52, -5.4, 12.16], [5.88, -3.29, 12.17], [7.94, -3.69, 12.25], [8.37, -1.66, 12.0], [10.41, -1.98, 12.2], [5.1, -7.51, 12.12], [7.2, -7.93, 12.13], [7.6, -5.82, 12.08], [9.67, -6.21, 12.1], [10.07, -4.13, 12.09], [12.12, -4.54, 12.32], [9.32, -8.41, 12.04], [8.71, 0.56, 12.15], [11.78, -6.6, 12.14], [3.07, -7.08, 12.34], [10.77, 0.19, 12.15], [2.1, -0.36, 12.19], [3.78, -2.9, 14.29], [5.86, -3.3, 14.23], [6.23, -1.18, 14.25], [8.31, -1.6, 14.24], [5.5, -5.43, 14.28], [7.58, -5.84, 14.21], [7.96, -3.7, 14.28], [10.02, -4.14, 14.27], [10.38, -2.0, 14.29], [1.71, -2.45, 14.27], [7.2, -7.95, 14.26], [6.6, 0.94, 14.2], [9.65, -6.27, 14.26], [11.72, -6.68, 14.29], [12.09, -4.54, 14.33], [3.42, -4.99, 14.29], [8.68, 0.5, 14.27], [10.75, 0.09, 14.28], [3.05, -7.1, 14.35], [5.14, -7.54, 14.27], [2.07, -0.36, 14.32], [4.15, -0.77, 14.24], [5.84, -3.29, 16.36], [7.92, -3.74, 16.42], [8.29, -1.65, 16.39], [10.36, -2.06, 16.44], [7.56, -5.84, 16.35], [9.63, -6.29, 16.4], [10.0, -4.18, 16.41], [12.08, -4.6, 16.47], [1.69, -2.47, 16.43], [3.77, -2.89, 16.43], [6.58, 0.9, 16.33], [8.65, 0.48, 16.41], [11.7, -6.71, 16.42], [3.04, -7.13, 16.48], [3.4, -5.01, 16.44], [5.48, -5.43, 16.42], [10.73, 0.06, 16.42], [2.06, -0.35, 16.45], [5.12, -7.56, 16.41], [7.19, -7.96, 16.4], [4.13, -0.76, 16.37], [6.21, -1.2, 16.4], [3.98, -0.18, 0.96], [5.33, -7.16, 0.97], [4.01, -4.81, 1.07], [2.67, -2.48, 1.16], [6.69, -0.15, 1.01], [8.03, -7.14, 0.99], [6.69, -4.84, 0.91], [5.33, -2.51, 0.95], [9.37, -0.17, 1.06], [10.7, -7.13, 1.03], [9.37, -4.78, 0.97], [8.04, -2.47, 1.0], [1.33, -0.16, 1.19], [2.68, -7.14, 1.19], [12.08, -4.82, 1.18], [10.73, -2.49, 1.12], [5.32, -0.97, 3.2], [6.66, -7.94, 3.21], [5.33, -5.62, 3.21], [4.0, -3.3, 3.29], [7.99, -0.97, 3.22], [9.34, -7.95, 3.2], [8.0, -5.62, 3.16], [6.66, -3.31, 3.17], [10.7, -0.97, 3.3], [12.03, -7.95, 3.28], [10.68, -5.62, 3.25], [9.33, -3.3, 3.23], [2.66, -0.97, 3.34], [4.0, -7.95, 3.33], [2.66, -5.62, 3.32], [1.3, -3.3, 3.32], [6.62, -1.79, 5.4], [7.97, -8.76, 5.4], [6.63, -6.43, 5.44], [5.3, -4.11, 5.48], [9.33, -1.78, 5.43], [10.67, -8.76, 5.41], [9.31, -6.43, 5.41], [7.97, -4.11, 5.39], [1.28, -1.77, 5.52], [2.62, -8.76, 5.49], [12.02, -6.43, 5.46], [10.68, -4.1, 5.44], [3.96, -1.77, 5.53], [5.31, -8.75, 5.54], [3.97, -6.42, 5.52], [2.62, -4.09, 5.53], [7.92, -2.6, 7.57], [6.6, -0.27, 7.53], [7.94, -7.21, 7.6], [6.62, -4.9, 7.63], [10.64, -2.6, 7.63], [9.32, -0.26, 7.63], [10.64, -7.23, 7.6], [9.28, -4.91, 7.57], [2.6, -2.56, 7.77], [1.24, -0.25, 7.7], [2.58, -7.24, 7.66], [11.97, -4.93, 7.65], [5.29, -2.59, 7.73], [3.96, -0.25, 7.79], [5.32, -7.21, 7.77], [3.96, -4.88, 7.77], [9.21, -3.44, 9.74], [7.9, -1.1, 9.68], [9.27, -8.07, 9.64], [11.84, -3.45, 9.86], [10.54, -1.18, 9.99], [11.9, -8.13, 10.03], [10.54, -5.79, 9.93], [3.84, -3.34, 10.09], [2.49, -0.99, 10.06], [3.8, -8.08, 9.86], [2.44, -5.76, 9.84], [5.38, -1.16, 9.99], [6.65, -8.05, 10.04], [5.1, -5.73, 10.07], [7.6, -5.2, 10.22]], "top_of_the_easiest_route_A": [[7.89, -3.77, 18.52], [9.98, -4.24, 18.52], [10.33, -2.04, 18.58], [1.68, -2.5, 18.47], [9.61, -6.38, 18.53], [11.68, -6.76, 18.55], [12.03, -4.56, 18.64], [3.41, -5.01, 18.53], [3.79, -2.94, 18.59], [5.83, -3.29, 18.49], [8.59, 0.44, 18.55], [10.68, 0.02, 18.56], [3.0, -7.14, 18.62], [5.12, -7.55, 18.54], [5.5, -5.48, 18.55], [7.53, -5.84, 18.49], [2.09, -0.39, 18.62], [4.13, -0.77, 18.51], [7.22, -7.97, 18.54], [6.56, 0.89, 18.38], [6.18, -1.16, 18.54], [8.28, -1.7, 18.51], [5.76, -7.29, 20.66], [4.38, -4.93, 20.77], [3.11, -2.59, 20.96], [1.81, -0.27, 21.0], [8.55, -7.26, 20.82], [7.18, -5.03, 20.66], [5.83, -2.7, 20.61], [4.49, -0.32, 20.63], [11.23, -7.2, 20.64], [9.87, -4.83, 20.61], [8.54, -2.48, 20.64], [7.21, -0.22, 20.82], [3.15, -7.24, 21.02], [12.56, -4.92, 21.0], [11.26, -2.58, 20.88], [9.95, -0.22, 20.7], [1.65, -2.52, 12.08], [3.76, -2.96, 12.19], [4.1, -0.8, 12.13], [6.17, -1.25, 12.16], [3.38, -5.07, 12.09], [5.46, -5.48, 12.19], [5.84, -3.37, 12.13], [7.92, -3.83, 12.3], [8.3, -1.78, 12.03], [10.36, -2.1, 12.28], [5.01, -7.59, 12.11], [7.15, -8.01, 12.18], [7.56, -5.93, 12.08], [9.65, -6.36, 12.27], [10.0, -4.27, 12.01], [12.07, -4.68, 12.3], [9.32, -8.5, 12.08], [8.65, 0.42, 12.27], [11.72, -6.76, 12.28], [3.03, -7.18, 12.3], [10.67, -0.01, 12.04], [2.03, -0.41, 12.14], [3.75, -2.94, 14.3], [5.82, -3.36, 14.26], [6.18, -1.24, 14.28], [8.27, -1.69, 14.26], [5.46, -5.48, 14.3], [7.54, -5.91, 14.26], [7.92, -3.78, 14.29], [9.99, -4.22, 14.3], [10.35, -2.11, 14.3], [1.68, -2.52, 14.27], [7.16, -8.01, 14.26], [6.56, 0.86, 14.24], [9.61, -6.33, 14.3], [11.7, -6.76, 14.32], [12.06, -4.6, 14.32], [3.39, -5.05, 14.29], [8.65, 0.38, 14.31], [10.72, 0.01, 14.3], [3.04, -7.17, 14.34], [5.09, -7.6, 14.25], [2.02, -0.41, 14.3], [4.11, -0.82, 14.24], [5.82, -3.32, 16.39], [7.91, -3.78, 16.43], [8.28, -1.69, 16.4], [10.35, -2.09, 16.46], [7.54, -5.88, 16.39], [9.62, -6.32, 16.43], [9.99, -4.22, 16.44], [12.06, -4.63, 16.48], [1.68, -2.51, 16.43], [3.75, -2.92, 16.43], [6.56, 0.87, 16.36], [8.64, 0.44, 16.44], [11.7, -6.75, 16.41], [3.02, -7.17, 16.48], [3.39, -5.04, 16.43], [5.46, -5.46, 16.43], [10.72, 0.03, 16.43], [2.04, -0.38, 16.44], [5.09, -7.58, 16.4], [7.17, -8.0, 16.4], [4.11, -0.79, 16.37], [6.19, -1.23, 16.41], [4.04, -0.09, 0.96], [5.4, -7.06, 0.96], [4.08, -4.72, 1.05], [2.74, -2.38, 1.12], [6.75, -0.06, 0.99], [8.1, -7.05, 0.96], [6.75, -4.75, 0.91], [5.39, -2.42, 0.95], [9.42, -0.08, 1.06], [10.75, -7.04, 1.03], [9.42, -4.7, 0.97], [8.11, -2.38, 0.98], [1.4, -0.06, 1.14], [2.74, -7.06, 1.16], [12.14, -4.74, 1.16], [10.78, -2.41, 1.11], [5.4, -0.84, 3.19], [6.75, -7.82, 3.19], [5.42, -5.49, 3.21], [4.09, -3.16, 3.24], [8.06, -0.84, 3.19], [9.41, -7.82, 3.18], [8.08, -5.5, 3.17], [6.74, -3.17, 3.14], [10.78, -0.84, 3.25], [12.11, -7.82, 3.24], [10.76, -5.48, 3.24], [9.41, -3.16, 3.21], [2.75, -0.83, 3.28], [4.1, -7.81, 3.28], [2.75, -5.48, 3.28], [1.39, -3.15, 3.28], [6.72, -1.6, 5.4], [8.06, -8.58, 5.42], [6.73, -6.25, 5.44], [5.4, -3.92, 5.45], [9.43, -1.6, 5.38], [10.75, -8.58, 5.36], [9.4, -6.24, 5.38], [8.06, -3.91, 5.39], [1.39, -1.59, 5.46], [2.73, -8.57, 5.4], [12.14, -6.26, 5.4], [10.78, -3.91, 5.39], [4.07, -1.59, 5.5], [5.43, -8.57, 5.49], [4.09, -6.25, 5.47], [2.74, -3.92, 5.46], [8.1, -2.33, 7.54], [6.73, -0.02, 7.58], [8.05, -7.02, 7.59], [6.73, -4.7, 7.62], [10.78, -2.32, 7.61], [9.4, -0.02, 7.49], [10.77, -7.03, 7.52], [9.43, -4.67, 7.51], [2.71, -2.34, 7.72], [1.4, -0.02, 7.6], [2.73, -7.05, 7.61], [12.12, -4.71, 7.52], [5.4, -2.37, 7.69], [4.06, -0.04, 7.8], [5.41, -7.03, 7.82], [4.08, -4.68, 7.71], [9.43, -3.15, 9.73], [8.19, -0.78, 9.73], [9.44, -7.76, 9.69], [8.13, -5.44, 9.75], [12.06, -3.19, 9.75], [10.71, 0.23, 9.71], [10.7, -5.41, 9.64], [3.99, -3.09, 10.08], [2.44, -0.71, 10.05], [2.71, -5.44, 9.69], [6.82, -3.13, 9.8], [5.55, -0.84, 10.02], [6.79, -7.81, 10.07], [5.38, -5.47, 10.09], [12.04, -7.13, 10.37]]}, "run_times": ["search for forms and paths on the learned potential PET-MAD, 25 runs (107 to 185 atoms): 2 to 1,772 s each on 8 vCPUs (AMD EPYC, Intel Xeon).", "search for forms and paths on the learned potential PET-MAD, 2 runs (183 to 185 atoms): 3,503 to 5,375 s each on 16 vCPUs (AMD EPYC).", "force constants on the learned potential PET-MAD, from which DFT's optimiser starts, 21 runs (183 to 185 atoms): 58 to 351 s each on 8 vCPUs (AMD EPYC, Intel Xeon).", "r²SCAN relaxations of forms, paths and saddles in the DFT code, 25 runs (183 to 185 atoms): 19 to 251 s each on one H100.", "r²SCAN single point, with a search for lower electronic states, in the DFT code, 28 runs (107 to 185 atoms): 44 to 73 s each on one H100.", "PBEsol stresses of the perfect crystal, for its lattice, in the DFT code (1 atoms): 6 s on 16 vCPUs (AMD EPYC).", "PBEsol single point, with a search for lower electronic states, in the DFT code, 13 runs (107 to 185 atoms): 22 to 60 s each on one H100.", "RPBE stresses of the perfect crystal, for its lattice, in the DFT code (1 atoms): 5 s on 16 vCPUs (AMD EPYC).", "RPBE single point, with a search for lower electronic states, in the DFT code, 13 runs (107 to 185 atoms): 24 to 40 s each on one H100.", "PBEsol single point, with a search for lower electronic states, in the DFT code (184 atoms): 631 s on 16 vCPUs (Intel Xeon).", "RPBE single point, with a search for lower electronic states, in the DFT code (184 atoms): 852 s on 16 vCPUs (AMD EPYC).", "r²SCAN relaxations of forms, paths and saddles in the DFT code, 6 runs (107 to 109 atoms): 191 to 1,202 s each on 8 vCPUs (AMD EPYC, Intel Xeon).", "r²SCAN single point, with a search for lower electronic states, in the DFT code (108 atoms): 765 s on 16 vCPUs (Intel Xeon)."]}